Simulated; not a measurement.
{"subject": "Diffusion of the Ru interstitial along the Σ5 (310)[001] symmetric tilt boundary of RuAl (CsCl type)", "series": ["Interstitials diffusing along the Σ5 (310)[001] symmetric tilt boundary of RuAl (CsCl type), in which the moving element changes", "Diffusion of the Ru interstitial along grain boundaries of RuAl (CsCl type), in which the boundary changes"], "method": "Plane-wave PAW r²SCAN, at a cutoff of 450 eV, with no spin–orbit coupling, zero-point energy, tunnelling or entropy. The periodic cell has 156 sites and one defect, 8.9 Å from its images. Its size is fixed, as are the atoms at its second boundary, 12.5 Å away. The perfect crystal's cell has 128 sites, and meshes that are about as dense. A learned potential proposed the defect's forms and the hops between them, some of several atoms at once, within about 4.5 Å of the boundary. An optimiser of ours then relaxed on r²SCAN's forces the forms that might be lowest, and the forms and saddles of the lowest routes, aiming at 0.03 eV/Å, on 4 k-points and with a Gaussian smearing of 0.25 eV. Those runs had no spin. For some lesser hop it found only a path that stays under the route's top, and no saddle. Hops in which atoms pass from site to site in a ring round the cell, or that take an antisite about half its width from the rest of the defect, were left out. Each relaxed hop was traced from end to end, in steps that move no atom by more than about 1 Å, so a short one may have no points but its ends and its top. No frequencies were calculated. Each energy is a single point on 26 k-points, with a search for lower electronic states, extrapolated from a smearing of 0.15 eV. There the program solves a few k-points and interpolates to the rest, and the search's trials take a coarser mesh. The other methods are such single points on r²SCAN's deciding structures, on 26 k-points, scaled to their own volume of RuAl: PBEsol (360 eV, lengths × 0.9975) and RPBE (360 eV, lengths × 1.0131). Lengths, charges and moments are r²SCAN's. A route is a chain of hops that carries the defect on without end, at least partly along the named direction, and its migration barrier is its highest point over that defect's lowest form. Forms with Ru on the other element's site, beside an extra atom of that, were sought too, and a barrier counts from one if it's lowest. Hops to them weren't sought systematically, though any that turned up count, and that atom wasn't followed away. The clean boundary has the crystal's composition, and a strongly bound defect may mean that a real one doesn't. Each migration barrier counts from the lowest state in its own cell, so where the boundary binds the mover it can have a higher one than the crystal and still carry more.", "known_errors": "In random cases without a gap, a second search, twice as hard and on another potential, changed the easiest direction's value by 0.03 eV on average (2% of the mean value), and by over 0.1 eV in 4 of 32, and the other direction's by 0.02 eV on average (1% of the mean value), and by over 0.1 eV in 3 of 32. In tests, mostly of metals' grain boundaries, a new search in a cell of about twice the area changed the easiest direction's value by 0.15 eV on average (8% of the mean value), and by over 0.1 eV in 7 of 12, and the other direction's by 0.13 eV on average (6% of the mean value), and by over 0.1 eV in 3 of 11. One ordered boundary or interface at 0 K isn't a real one, which is more disordered and has many routes.", "lab_check": "Too few measurements could be compared to pass or fail our migration barriers in conducting compounds. The mean error of r²SCAN was 1.56 eV for 3 loosely measured activation energies of guests in films of TiN (205% of their size, with all of ours too high). Such measurements disagree widely, and a film may have open gaps between its grains.", "clean_boundary": {"method": "r²SCAN", "crystal": "CsCl type", "sigma": 5, "disorientation_deg": 36.87, "energy_J_m2": 1.424, "excess_volume_A": 0.25, "work_of_separation_J_m2": 3.66, "roomiest_hole_radius_A": 2.05, "roomiest_hole_radius_in_the_bulk_A": 1.67, "repeat_in_coincidence_cells": 1, "found_by": "A search of 759 trials on interatomic potentials, ranked by the learned PET-MAD, varied the grains' slide, the boundary's number of atoms and its repeat, at the crystal's composition. r²SCAN relaxed the lowest candidates, and this is the lowest of those that ended soundly, or the simplest that ties with it."}, "doubts": ["Some of these results are doubtful; see the notes after them."], "in_the_perfect_crystal": [{"defect": "the Ru interstitial", "searched": {"PET-MAD": {"starts": 88, "forms": 2, "paths": 24}, "r²SCAN": {"forms": 2, "paths": 1}}, "forms": [{"form": "A", "atoms_between_sites": ["Ru", "Ru"], "Ru_atom_farthest_off_a_site": {"neighbours_A": {"Ru": [2.31, 2.36], "Al": [2.44, 2.44, 2.44, 2.44]}, "next_atom_beyond_those_A": 3.05, "Voronoi_volume_A3": 13.1, "from_the_nearest_Ru_site_A": 1.16, "Bader_charge_e": -1.37}, "host_atoms_well_off_their_sites": 2, "over_the_lowest_form_eV": {"r²SCAN": 0.0}}], "main_hops": [{"hop": 1, "between_forms": ["A", "A"], "atoms_that_move_A": [["Ru", 1.3], ["Ru", 1.3], ["Ru", 1.16], ["Ru", 1.16], ["Ru", 1.06]], "Ru_at_the_top": {"neighbours_A": {"Ru": [2.34, 2.37], "Al": [2.47, 2.47, 2.47, 2.47]}, "next_atom_beyond_those_A": 3.0, "Voronoi_volume_A3": 13.3, "Bader_charge_e": -1.35}, "top_over_its_two_ends_eV": {"r²SCAN": [0.07, 0.07]}, "top_over_the_lowest_form_eV": {"r²SCAN": 0.07}}], "lowest_route_in_any_direction": {"hops_in_a_repeat": 1, "repeat_A": 5.97, "highest_hop": 1, "migration_barrier_eV": {"r²SCAN": 0.07, "PBEsol": 0.07, "RPBE": 0.06}}}], "at_the_boundary": [{"defect": "the Ru interstitial", "searched": {"PET-MAD": {"starts": 318, "forms": 26, "paths": 206}, "r²SCAN": {"forms": 6, "paths": 5, "further_tops_looked_at": 6}}, "forms": [{"form": "A", "atoms_between_sites": ["Ru"], "Ru_atom_farthest_off_a_site": {"height_A": 0.77, "neighbours_A": {"Al": [2.31, 2.31, 2.34, 2.34, 2.59, 2.59], "Ru": [2.36, 2.78, 2.84]}, "next_atom_beyond_those_A": 3.19, "Voronoi_volume_A3": 12.0, "from_the_nearest_Ru_site_A": 2.05, "Bader_charge_e": -2.77}, "host_atoms_well_off_their_sites": 1, "over_the_lowest_form_eV": {"r²SCAN": 0.0}}, {"form": "B", "atoms_between_sites": ["Ru"], "Ru_atom_farthest_off_a_site": {"height_A": 0.4, "neighbours_A": {"Al": [2.3, 2.3, 2.34, 2.34], "Ru": [2.35]}, "next_atom_beyond_those_A": 2.82, "Voronoi_volume_A3": 12.8, "from_the_nearest_Ru_site_A": 1.94, "Bader_charge_e": -2.28}, "host_atoms_well_off_their_sites": 1, "over_the_lowest_form_eV": {"r²SCAN": 0.11}}, {"form": "C", "atoms_between_sites": ["Ru", "Ru"], "Ru_atom_farthest_off_a_site": {"height_A": 0.02, "neighbours_A": {"Ru": [2.26, 2.38, 2.38, 2.44], "Al": [2.45, 2.45]}, "next_atom_beyond_those_A": 2.94, "Voronoi_volume_A3": 13.3, "from_the_nearest_Ru_site_A": 1.25, "Bader_charge_e": -0.79}, "host_atoms_well_off_their_sites": 2, "over_the_lowest_form_eV": {"r²SCAN": 0.16}}, {"form": "D", "atoms_between_sites": ["Ru", "Ru", "Ru", "Ru"], "Ru_atom_farthest_off_a_site": {"height_A": 0.66, "neighbours_A": {"Ru": [2.37, 2.45, 2.56, 2.68, 2.86, 3.05], "Al": [2.51, 2.57, 2.73, 2.77, 2.88, 2.93]}, "next_atom_beyond_those_A": 3.85, "Voronoi_volume_A3": 13.5, "from_the_nearest_Ru_site_A": 1.41}, "host_atoms_well_off_their_sites": 3, "over_the_lowest_form_eV": {"r²SCAN": 0.54}}, {"form": "E", "atoms_between_sites": ["Ru", "Ru", "Ru"], "Ru_atom_farthest_off_a_site": {"height_A": 0.67, "neighbours_A": {"Ru": [2.33, 2.33, 2.6, 2.64, 2.88], "Al": [2.51, 2.6, 2.68, 2.76]}, "next_atom_beyond_those_A": 2.95, "Voronoi_volume_A3": 13.5, "from_the_nearest_Ru_site_A": 1.34, "Bader_charge_e": -0.86}, "host_atoms_well_off_their_sites": 2, "over_the_lowest_form_eV": {"r²SCAN": 0.64}}, {"form": "F", "antisites": ["Ru on Al"], "atoms_between_sites": ["Al", "Ru"], "Ru_atom_farthest_off_a_site": {"height_A": 2.63, "neighbours_A": {"Ru": [2.47, 2.58, 2.64, 2.65, 2.66, 2.68, 2.72], "Al": [2.6, 2.83, 2.84, 3.04, 3.12]}, "next_atom_beyond_those_A": 3.18, "Voronoi_volume_A3": 14.0, "from_the_nearest_Ru_site_A": 2.41, "Bader_charge_e": -0.16, "moment_muB": 1.28}, "host_atoms_well_off_their_sites": 3, "over_the_lowest_form_eV": {"r²SCAN": 0.99}}], "main_hops": [{"hop": 1, "between_forms": ["A", "B"], "atoms_that_move_A": [["Ru", 0.84]], "Ru_at_the_top": {"height_A": 0.57, "neighbours_A": {"Al": [2.29, 2.29, 2.33, 2.33, 2.82, 2.82], "Ru": [2.51, 2.58, 2.94, 2.97]}, "next_atom_beyond_those_A": 3.36, "Voronoi_volume_A3": 12.5, "Bader_charge_e": -2.42}, "top_over_its_two_ends_eV": {"r²SCAN": [0.18, 0.07]}, "top_over_the_lowest_form_eV": {"r²SCAN": 0.18}}, {"hop": 2, "between_forms": ["D", "B"], "atoms_that_move_A": [["Ru", 1.7], ["Ru", 1.67], ["Ru", 1.28], ["Ru", 1.03]], "Ru_at_the_top": {"height_A": 0.66, "neighbours_A": {"Ru": [2.37, 2.45, 2.56, 2.68, 2.86, 3.05], "Al": [2.51, 2.57, 2.73, 2.77, 2.88, 2.93]}, "next_atom_beyond_those_A": 3.85, "Voronoi_volume_A3": 13.5}, "top": "Its higher end, as no barrier was found between the two.", "top_over_its_two_ends_eV": {"r²SCAN": [0.0, 0.43]}, "top_over_the_lowest_form_eV": {"r²SCAN": 0.54}}, {"hop": 3, "between_forms": ["D", "B"], "atoms_that_move_A": [["Ru", 2.2], ["Ru", 1.49], ["Ru", 1.4], ["Ru", 0.99], ["Ru", 0.82]], "Ru_at_the_top": {"height_A": 0.0, "neighbours_A": {"Ru": [2.37, 2.4, 2.48, 2.67, 2.87, 2.96], "Al": [2.43, 2.83, 2.87, 2.92]}, "next_atom_beyond_those_A": 3.21, "Voronoi_volume_A3": 14.3}, "top_over_its_two_ends_eV": {"r²SCAN": [0.04, 0.47]}, "top_over_the_lowest_form_eV": {"r²SCAN": 0.58}}, {"hop": 4, "between_forms": ["A", "C"], "atoms_that_move_A": [["Ru", 2.81], ["Ru", 2.72], ["Ru", 1.93], ["Ru", 1.26]], "Ru_at_the_top": {"height_A": 0.94, "neighbours_A": {"Ru": [2.31, 2.37, 2.37, 2.69], "Al": [2.39, 2.39, 2.72, 2.72]}, "next_atom_beyond_those_A": 3.06, "Voronoi_volume_A3": 13.2, "Bader_charge_e": -0.93}, "top_over_its_two_ends_eV": {"r²SCAN": [1.05, 0.89]}, "top_over_the_lowest_form_eV": {"r²SCAN": 1.05}}], "lowest_route_along_[001]": {"hops_in_a_repeat": 2, "repeat_A": {"[001]": 5.97, "[1-30]": 0.0}, "highest_hop": 3, "migration_barrier_eV": {"r²SCAN": 0.58, "PBEsol": 0.44, "RPBE": 0.44}}, "lowest_route_along_[1-30]": {"hops_in_a_repeat": 4, "repeat_A": {"[001]": 2.98, "[1-30]": 9.43}, "highest_hop": 4, "migration_barrier_eV": {"r²SCAN": 1.05, "PBEsol": 1.08, "RPBE": 0.99}}}], "result": {"in the perfect crystal": {"migration_barrier_eV": {"r²SCAN": 0.07, "PBEsol": 0.07, "RPBE": 0.06}}, "along [001]": {"migration_barrier_eV": {"r²SCAN": 0.58, "PBEsol": 0.44, "RPBE": 0.44}}, "along [1-30]": {"migration_barrier_eV": {"r²SCAN": 1.05, "PBEsol": 1.08, "RPBE": 0.99}}, "segregation_energy_eV_negative_if_bound": {"r²SCAN": -3.29, "PBEsol": -3.8, "RPBE": -3.41}, "easiest_top_over_the_lowest_state_in_the_perfect_crystal_eV": {"r²SCAN": -2.71, "PBEsol": -3.37, "RPBE": -2.97}, "easiest_direction_less_the_perfect_crystal_eV": {"r²SCAN": 0.51, "PBEsol": 0.37, "RPBE": 0.38}, "agreement": "The methods agree on the sign. In r²SCAN, PBEsol and RPBE the migration barrier is higher along the boundary. They span 0.14 eV, or 27% of the largest.", "with_the_segregation_energy_counted": {"about": "That difference plus the segregation energy is the change in the activation energy of the flux that this defect carries, while it's dilute and in equilibrium with the perfect crystal. A strongly bound one soon fills its sites, and then gains less. Another defect may carry more.", "easiest_direction_less_the_perfect_crystal_eV": {"r²SCAN": -2.79, "PBEsol": -3.44, "RPBE": -3.04}, "agreement": "The methods agree on the sign. In r²SCAN, PBEsol and RPBE that flux has a lower activation energy along the boundary. They span 0.65 eV, or 19% of the largest."}, "log10_rates": {"about": "The common logarithm of (kT/h) exp(−E/kT), per second, with that migration barrier as E. The prefactor is assumed, and entropies and correlation are left out, so it may be off by a few powers of ten. It's for a defect that is already there.", "at_100_C": {"easiest direction": {"r²SCAN": 5.1, "PBEsol": 6.9, "RPBE": 6.9, "spread": 1.8}, "perfect crystal": {"r²SCAN": 11.9, "PBEsol": 11.9, "RPBE": 12.1, "spread": 0.2}}, "at_400_C": {"easiest direction": {"r²SCAN": 8.8, "PBEsol": 9.9, "RPBE": 9.9, "spread": 1.1}, "perfect crystal": {"r²SCAN": 12.6, "PBEsol": 12.6, "RPBE": 12.7, "spread": 0.1}}}}, "structures": {"of": "the Ru interstitial, at the boundary, relaxed in r²SCAN", "cell_A": [[8.9491, 0.0, 0.0], [0.0, 9.4332, 0.0], [0.0, 0.0, 25.0331]], "boundary_at_z_A": 12.52, "symbols": "Al Al Al Al Al Al Al Al Al Al Al Al Ru Ru Ru Ru Ru Ru Ru Ru Ru Ru Ru Ru Al Al Al Al Al Al Al Al Al Al Al Al Al Al Al Al Al Al Al Al Al Al Al Al Al Al Al Al Al Al Al Al Al Al Al Al Al Al Al Al Al Al Al Al Al Al Al Al Al Al Al Al Al Al Al Al Al Al Al Al Al Al Al Al Al Al Ru Ru Ru Ru Ru Ru Ru Ru Ru Ru Ru Ru Ru Ru Ru Ru Ru Ru Ru Ru Ru Ru Ru Ru Ru Ru Ru Ru Ru Ru Ru Ru Ru Ru Ru Ru Ru Ru Ru Ru Ru Ru Ru Ru Ru Ru Ru Ru Ru Ru Ru Ru Ru Ru Ru Ru Ru Ru Ru Ru Ru Ru Ru Ru Ru Ru Ru", "lowest_form_A": [[0.0, 4.1, 0.86], [0.0, 0.98, 1.96], [0.0, 8.63, 23.53], [0.0, 1.79, 24.47], [2.98, 4.1, 0.86], [2.98, 0.98, 1.96], [2.98, 8.63, 23.53], [2.98, 1.79, 24.47], [5.97, 4.1, 0.86], [5.97, 0.98, 1.96], [5.97, 8.63, 23.53], [5.97, 1.79, 24.47], [1.49, 8.68, 0.61], [1.49, 5.92, 1.69], [1.49, 3.82, 23.87], [0.0, 6.54, 24.73], [4.47, 8.68, 0.61], [4.47, 5.92, 1.69], [4.47, 3.82, 23.87], [2.98, 6.54, 24.73], [7.46, 8.68, 0.61], [7.46, 5.92, 1.69], [7.46, 3.82, 23.87], [5.97, 6.54, 24.73], [0.0, 7.75, 2.62], [0.0, 4.81, 3.61], [0.0, 2.03, 4.52], [0.0, 8.55, 5.53], [0.01, 5.79, 6.34], [0.01, 2.88, 7.37], [0.04, 0.11, 8.29], [0.01, 6.6, 9.25], [0.02, 3.93, 9.98], [-0.02, 0.8, 11.05], [-0.28, 7.58, 11.81], [0.02, 5.38, 13.35], [-0.26, 8.59, 14.41], [-0.01, 1.74, 15.19], [-0.06, 4.58, 16.21], [-0.02, 7.44, 17.1], [0.03, 0.86, 18.06], [-0.0, 3.63, 18.92], [-0.0, 6.55, 19.94], [0.0, 9.32, 20.83], [0.0, 2.82, 21.83], [0.0, 5.49, 22.54], [2.98, 7.75, 2.62], [2.98, 4.81, 3.61], [2.98, 2.03, 4.52], [2.98, 8.55, 5.53], [2.98, 5.79, 6.34], [2.97, 2.88, 7.36], [2.95, 0.11, 8.29], [2.98, 6.6, 9.25], [2.97, 3.93, 9.97], [3.0, 0.8, 11.05], [3.27, 7.58, 11.81], [2.97, 5.38, 13.35], [3.24, 8.59, 14.41], [3.0, 1.74, 15.19], [3.05, 4.58, 16.21], [3.01, 7.44, 17.1], [2.96, 0.86, 18.06], [2.99, 3.63, 18.92], [2.99, 6.55, 19.94], [2.98, 9.32, 20.83], [2.98, 2.82, 21.83], [2.98, 5.49, 22.54], [5.97, 7.75, 2.62], [5.97, 4.8, 3.61], [5.97, 2.03, 4.53], [5.97, 8.55, 5.53], [5.97, 5.79, 6.34], [5.97, 2.88, 7.35], [5.97, 0.14, 8.23], [5.97, 6.57, 9.23], [5.97, 3.9, 9.92], [5.97, 0.86, 11.01], [5.97, 7.61, 11.85], [5.97, 5.42, 13.4], [5.97, 8.48, 14.44], [5.97, 1.76, 15.18], [5.97, 4.62, 16.17], [5.97, 7.42, 17.08], [5.97, 0.88, 18.12], [5.97, 3.64, 18.93], [5.97, 6.55, 19.94], [5.97, 9.32, 20.84], [5.97, 2.82, 21.82], [5.97, 5.48, 22.54], [1.49, 2.96, 2.52], [1.49, 0.1, 3.67], [1.49, 6.72, 4.47], [1.49, 3.86, 5.46], [1.49, 1.03, 6.41], [1.49, 7.62, 7.39], [1.49, 4.81, 8.2], [1.49, 1.96, 9.36], [1.49, 8.46, 10.25], [1.49, 5.62, 11.24], [0.06, 2.95, 12.22], [1.49, 0.91, 13.18], [1.49, 3.57, 14.27], [1.49, 7.51, 13.29], [1.49, 9.29, 16.09], [1.49, 2.71, 17.05], [1.49, 5.55, 18.07], [1.49, 8.39, 18.96], [1.49, 1.8, 19.94], [1.49, 4.6, 20.78], [1.49, 7.45, 21.88], [1.49, 0.95, 22.71], [4.47, 2.96, 2.53], [4.47, 0.1, 3.67], [4.48, 6.71, 4.47], [4.47, 3.87, 5.46], [4.46, 1.04, 6.4], [4.47, 7.62, 7.38], [4.47, 4.81, 8.19], [4.46, 1.97, 9.31], [4.52, 8.52, 10.07], [4.52, 5.53, 11.28], [2.93, 2.96, 12.22], [4.52, 0.94, 13.16], [4.48, 3.58, 14.2], [4.48, 6.49, 15.13], [4.51, 9.37, 16.24], [4.49, 2.71, 17.05], [4.49, 5.57, 18.06], [4.48, 8.4, 18.97], [4.46, 1.8, 19.94], [4.47, 4.61, 20.78], [4.47, 7.45, 21.89], [4.47, 0.95, 22.71], [7.46, 2.96, 2.53], [7.46, 0.1, 3.67], [7.46, 6.71, 4.47], [7.46, 3.87, 5.46], [7.47, 1.04, 6.4], [7.46, 7.62, 7.38], [7.47, 4.81, 8.19], [7.47, 1.97, 9.31], [7.42, 8.52, 10.07], [7.42, 5.53, 11.28], [5.96, 3.01, 12.18], [7.42, 0.94, 13.16], [7.46, 3.58, 14.2], [7.46, 6.49, 15.13], [7.43, 9.37, 16.24], [7.45, 2.71, 17.05], [7.45, 5.57, 18.05], [7.46, 8.4, 18.97], [7.47, 1.8, 19.94], [7.46, 4.61, 20.78], [7.46, 7.45, 21.89], [7.46, 0.95, 22.71], [1.49, 6.32, 15.33]], "top_of_the_easiest_route_A": [[0.0, 4.1, 0.86], [0.0, 0.98, 1.96], [0.0, 8.63, 23.53], [0.0, 1.79, 24.47], [2.98, 4.1, 0.86], [2.98, 0.98, 1.96], [2.98, 8.63, 23.53], [2.98, 1.79, 24.47], [5.97, 4.1, 0.86], [5.97, 0.98, 1.96], [5.97, 8.63, 23.53], [5.97, 1.79, 24.47], [1.49, 8.68, 0.61], [1.49, 5.92, 1.69], [1.49, 3.82, 23.87], [0.0, 6.54, 24.73], [4.47, 8.68, 0.61], [4.47, 5.92, 1.69], [4.47, 3.82, 23.87], [2.98, 6.54, 24.73], [7.46, 8.68, 0.61], [7.46, 5.92, 1.69], [7.46, 3.82, 23.87], [5.97, 6.54, 24.73], [0.0, 7.76, 2.62], [0.0, 4.82, 3.6], [0.0, 2.05, 4.52], [0.0, 8.58, 5.52], [0.0, 5.83, 6.32], [0.0, 2.92, 7.36], [0.0, 0.14, 8.28], [0.0, 6.69, 9.26], [0.0, 4.02, 9.96], [0.0, 0.94, 11.13], [0.0, 7.73, 11.92], [0.0, 5.47, 13.4], [0.0, 8.25, 14.55], [0.0, 1.5, 14.95], [0.0, 4.7, 16.31], [0.0, 7.36, 17.12], [0.0, 0.81, 18.08], [0.0, 3.59, 18.91], [-0.0, 6.52, 19.95], [0.0, 9.29, 20.84], [0.0, 2.81, 21.83], [0.0, 5.47, 22.54], [2.98, 7.76, 2.62], [2.98, 4.82, 3.61], [2.98, 2.05, 4.52], [2.98, 8.58, 5.52], [3.0, 5.82, 6.35], [2.98, 2.94, 7.35], [2.97, 0.16, 8.26], [2.95, 6.68, 9.24], [2.85, 3.96, 9.98], [3.04, 0.87, 10.94], [2.99, 7.73, 11.93], [3.06, 5.28, 13.31], [3.08, 8.3, 14.52], [2.95, 1.56, 15.09], [3.04, 4.57, 16.25], [2.99, 7.36, 17.12], [2.96, 0.83, 18.09], [2.97, 3.57, 18.9], [2.98, 6.52, 19.96], [2.98, 9.3, 20.84], [2.98, 2.81, 21.82], [2.98, 5.47, 22.54], [5.97, 7.76, 2.62], [5.97, 4.82, 3.61], [5.97, 2.05, 4.52], [5.97, 8.58, 5.52], [5.95, 5.82, 6.35], [5.98, 2.94, 7.35], [5.99, 0.16, 8.26], [6.01, 6.68, 9.24], [6.11, 3.96, 9.98], [5.91, 0.87, 10.94], [5.96, 7.73, 11.93], [5.89, 5.28, 13.31], [5.87, 8.3, 14.52], [6.0, 1.56, 15.09], [5.91, 4.57, 16.25], [5.96, 7.36, 17.12], [5.99, 0.82, 18.09], [5.98, 3.57, 18.9], [5.97, 6.52, 19.96], [5.97, 9.3, 20.84], [5.97, 2.81, 21.82], [5.96, 5.47, 22.54], [1.49, 2.96, 2.53], [1.49, 0.12, 3.67], [1.5, 6.74, 4.47], [1.49, 3.9, 5.46], [1.49, 1.08, 6.41], [1.49, 7.66, 7.36], [1.48, 4.88, 8.19], [1.47, 2.02, 9.34], [1.49, 8.56, 10.14], [1.48, 5.7, 11.3], [-0.01, 3.22, 12.28], [1.55, 0.12, 13.07], [1.42, 3.63, 14.47], [1.54, 6.41, 15.13], [1.5, 9.27, 16.21], [1.46, 2.65, 16.96], [1.51, 5.52, 18.08], [1.49, 8.35, 18.99], [1.48, 1.77, 19.93], [1.49, 4.58, 20.78], [1.49, 7.43, 21.9], [1.49, 0.94, 22.71], [4.47, 2.96, 2.53], [4.47, 0.11, 3.67], [4.47, 6.74, 4.47], [4.48, 3.89, 5.46], [4.48, 1.08, 6.4], [4.48, 7.67, 7.38], [4.48, 4.86, 8.24], [4.48, 2.06, 9.25], [4.48, 8.54, 10.09], [4.48, 5.77, 11.14], [4.48, 3.39, 11.74], [4.47, 0.59, 13.11], [4.47, 3.38, 14.31], [4.47, 6.34, 15.16], [4.47, 9.28, 16.26], [4.47, 2.61, 17.05], [4.47, 5.51, 18.1], [4.47, 8.35, 18.99], [4.47, 1.77, 19.94], [4.47, 4.58, 20.78], [4.47, 7.43, 21.9], [4.47, 0.94, 22.71], [7.46, 2.96, 2.53], [7.46, 0.12, 3.68], [7.45, 6.74, 4.47], [7.46, 3.9, 5.46], [7.46, 1.08, 6.41], [7.46, 7.66, 7.36], [7.48, 4.88, 8.19], [7.48, 2.02, 9.34], [7.47, 8.57, 10.14], [7.47, 5.7, 11.3], [6.56, 2.6, 12.53], [7.4, 0.12, 13.07], [7.52, 3.63, 14.47], [7.41, 6.41, 15.13], [7.45, 9.27, 16.21], [7.49, 2.65, 16.96], [7.44, 5.52, 18.08], [7.46, 8.35, 18.99], [7.46, 1.77, 19.93], [7.46, 4.58, 20.78], [7.46, 7.43, 21.9], [7.46, 0.94, 22.71], [2.38, 2.6, 12.52]]}, "notes_on_the_results": {"doubts": ["For the Ru interstitial, at the boundary: its highest hop along [001] moves 5 atoms at once, by 6.9 Å in all, in a cell only 8.9 Å wide, so its barrier may depend on that width.", "For the Ru interstitial, at the boundary: its highest hop along [1-30] moves 4 atoms at once, by 8.7 Å in all, in a cell only 8.9 Å wide, so its barrier may depend on that width."]}, "run_times": ["search for forms and paths on the learned potential PET-MAD (157 atoms): 2,030 s on 16 vCPUs (AMD EPYC).", "r²SCAN relaxations of forms, paths and saddles in the DFT code, 18 runs (129 to 157 atoms): 163 to 18,737 s each on 8 vCPUs (AMD EPYC, AMD EPYC 9755, Intel Xeon).", "search for forms and paths on the learned potential PET-MAD, 9 runs (129 to 157 atoms): 3 to 758 s each on 8 vCPUs (AMD EPYC, Intel Xeon).", "r²SCAN single point, with a search for lower electronic states, in the DFT code, 9 runs (157 atoms): 38 to 54 s each on one H100.", "PBEsol stresses of the perfect crystal, for its lattice, in the DFT code (2 atoms): 5 s on 16 vCPUs (AMD EPYC).", "PBEsol single point, with a search for lower electronic states, in the DFT code, 4 runs (157 atoms): 23 to 27 s each on one H100.", "RPBE stresses of the perfect crystal, for its lattice, in the DFT code (2 atoms): 5 s on 16 vCPUs (AMD EPYC).", "RPBE single point, with a search for lower electronic states, in the DFT code, 4 runs (157 atoms): 20 to 26 s each on one H100.", "r²SCAN single point, with a search for lower electronic states, in the DFT code, 4 runs (128 to 156 atoms): 28 to 42 s each on one H200.", "PBEsol single point, with a search for lower electronic states, in the DFT code, 4 runs (128 to 156 atoms): 17 to 23 s each on one H200.", "RPBE single point, with a search for lower electronic states, in the DFT code, 4 runs (128 to 156 atoms): 17 to 27 s each on one H200."]}